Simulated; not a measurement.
{"series": "The size of an interstitial Mo in crystals with a gap, at the charge +2", "what_changes": "the host", "about": "These values are gathered from the members' own records, and the series may have further members that aren't given here. A pair of members is compared in the methods that have both. The methods disagree on it if two put it in opposite orders, each by more than any stated margin, and it's otherwise too close to tell if one is within that margin. Signs are counted likewise. A percentage is null where the mean size is within the margin. Agreement between methods doesn't show that they're right.", "quantities": [{"quantity": "the relaxation volume with the Fermi level tied to the conduction band's edge, in Å³", "methods_and_checks": ["Plane-wave PAW DFT, from supercells' stresses, with each method on its own lattice. Against measurements, and as a share of their mean size, HSE06 missed the volumes of 12 dopants in Si, Ge, GaAs and diamond by 20% on average, the pressure shifts of 16 levels in Si, Ge, GaAs and InP by 19%, and the traceless dipoles of 6 defects in Si and diamond by 26%, with every clear sign right. Most of those levels' shifts are largely the band's own. No other host was checked, and so no oxide or nitride."], "members": [{"member": "4H-SiC", "HSE06": 15.0, "DD-r²SCAN": 15.7, "r²SCAN": 15.9}, {"member": "monoclinic HfO2", "HSE06": 8.5, "DD-r²SCAN": 10.2, "r²SCAN": 9.9}, {"member": "wurtzite GaN", "HSE06": 29.9, "DD-r²SCAN": 29.7, "r²SCAN": 30.4}, {"member": "zinc-blende GaAs", "HSE06": 50.0, "DD-r²SCAN": 49.9, "r²SCAN": 49.2}, {"member": "α-Al2O3", "HSE06": 35.8, "DD-r²SCAN": 35.0, "r²SCAN": 36.0}], "agreement": {"margin": 0.7, "all methods": {"on_each_member's_sign": {"agree": 5, "disagree": 0}, "on_each_pair's_order": {"agree": 10, "disagree": 0}}, "DD-r²SCAN against HSE06": {"on_each_member's_sign": {"agree": 5, "disagree": 0}, "on_each_pair's_order": {"agree": 10, "disagree": 0}, "mean_difference": 0.26, "mean_absolute_difference_as_percent_of_the_mean_size": 2.5, "mean_absolute_difference_in_changes_between_members_as_percent_of_their_mean_size": 5.7}, "r²SCAN against HSE06": {"on_each_member's_sign": {"agree": 5, "disagree": 0}, "on_each_pair's_order": {"agree": 10, "disagree": 0}, "mean_difference": 0.44, "mean_absolute_difference_as_percent_of_the_mean_size": 2.7, "mean_absolute_difference_in_changes_between_members_as_percent_of_their_mean_size": 4.9}}}]}